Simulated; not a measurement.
{"formula": "BaSc4Zn5", "space_group": "P4/mmm", "property": "plasma frequency and Fermi velocity", "method": {"name": "r²SCAN", "program": "The DFT code and BoltzTraP2 26.3.1", "known_error": "In our tests on 28 metals, its plasma frequencies missed the measured ones by 13% in the median and were mostly too high, most of all in the magnets Fe and FeSn, at 1.7 and 2.6 times the measured."}, "notes": ["BoltzTraP2 interpolated the bands from 275 irreducible k-points. The sums over the Fermi surface are at 300 K, without spin–orbit coupling. The plasma frequency is Drude's, unscreened. All electrons are taken to have one mean free path λ, which isn't calculated. Correlations that make electrons heavier are left out."], "structure": {"cell": {"a": 3.42, "c": 17.635}, "sites": [["Ba", "1a", 0, 0, 0], ["Sc", "2g", 0, 0, 0.2234], ["Sc", "2g", 0, 0, 0.408], ["Zn", "1d", 0.5, 0.5, 0.5], ["Zn", "2h", 0.5, 0.5, 0.1407], ["Zn", "2h", 0.5, 0.5, 0.3149]], "relaxed_in": "r²SCAN", "starting_structure": "a guess, made by putting other elements into a structure that a learned potential had relaxed, and scaling its cell"}, "values": {"plasma_frequency_eV": 3.63, "rms_fermi_velocity_1e5_m_per_s": 3.87, "resistivity_times_mean_free_path_1e-16_ohm_m2": 15.7, "lowest_plasma_frequency_eV": 2.42, "highest_plasma_frequency_eV": 4.1, "resistivity_times_mean_free_path_along_best_axis_1e-16_ohm_m2": 12.2, "resistivity_times_mean_free_path_along_worst_axis_1e-16_ohm_m2": 36.8}, "ground_state": {"method": "r²SCAN", "program": "dft", "energy_above_hull_meV_per_atom": 55, "magnetic_order": "none"}, "notes_on_the_results": {"notes": ["The plasma frequency is 4.10 eV in the ab plane and 2.42 along c, with a root mean square of 3.63. On their own k-mesh, these sums have 0.69 states per eV and atom at the Fermi level.", "The resistivity times λ is 12.2 × 10⁻¹⁶ Ω m² in the ab plane and 36.8 along c, with a harmonic mean of 15.7."]}, "run_times": {"this_property": ["r²SCAN single point with band energies (10 atoms, 256 k-points, bands at 56 k-points): 23 s on 4 vCPUs (AMD EPYC).", "r²SCAN single point with band energies, 4 runs (10 atoms, 256 k-points): from 11 s (bands at 275 k-points) to 16 s (bands at 320 k-points) on 16 vCPUs (AMD EPYC), summing to 54 s.", "BoltzTraP2, band interpolation and Boltzmann transport, 3 runs (10 atoms, 10 bands): from 4 s (275 irreducible k-points) to 7 s (126 irreducible k-points) on 4 vCPUs (AMD EPYC), summing to 17 s.", "Together these used 17 vCPU-minutes."]}}